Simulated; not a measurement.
{"reaction": "Mo((CH3)3CN)2Cl2 + CH3OH → Mo((CH3)3CN)2(CH3O)Cl + HCl", "what": "Protolysis in the gas: the CH3O of CH3OH takes the place of Cl on Mo, and that leaves with its H.", "abbreviations": {"(CH3)3CN": "tert-butylimido, bound by N"}, "about": "One reaction of two uncharged molecules in the gas. The first is a precursor for atomic layer or chemical vapour deposition, a fragment of one or the product of its earlier exchanges, and the other a co-reactant, etchant, by-product or radical that it may meet. Such reactions run where doses overlap, and are only analogues of those on a surface. The reaction was listed by rule, so the same pair may react faster in another way, and its molecules may never have been made. Each is taken as a monomer, though some, such as BH3 and many of Al's, dimerise. Formulas show which atoms are joined, and no multiple bonds.", "method": {"program": "PySCF 2.15.1, in Gaussian basis sets with density fitting. Elements beyond Kr have scalar-relativistic core potentials, and lighter ones no relativity.", "search": "The learned potential OrbMol-v2 searched each molecule's shapes, conformers and spins. It sought the path from random guesses with the bonds half made, and by drawing the free molecules together, and followed each saddle down on both sides. Isomers of one complex are taken to interconvert freely.", "structures": "The lowest few forms of each molecule and the lowest path's saddles were relaxed in ωB97X-D3(BJ), in def2-TZVP with def2-SVP on C and H. So were that path's intermediates, and the reactants' complex and the deepest one where the potential binds them by over 34 kJ/mol, in one whole spin. That functional also gave the harmonic vibrations (by finite differences), the dipoles, the Mayer bond orders and the Hirshfeld charges, whose free atoms are spherical, spin-restricted Hartree–Fock ones.", "energies": "Single points on those structures in def2-TZVPD, with no counterpoise correction. ωB97M-V is the main method, and each molecule has the spin that is lowest in it. Open shells are unrestricted, and so is a singlet saddle, pair's complex or molecule with a partly filled d shell, where ωB97X-D3(BJ) finds that lower. Those states were tested for stability only in that functional, from which the others start. The d⁰ molecules of Cr, Ru and Os were tested too, unless a doubt says otherwise, but are taken as open shells only where all four functionals prefer that by 8 kJ/mol or more, since exact exchange favours it. Other singlet molecules are restricted and untested. r²SCAN has no exact exchange, and usually puts barriers too low. Spin–orbit coupling is left out, but for the levels of free O, OH and halogen atoms, which are from separate first-order PBE0 runs in our DFT code.", "thermal_terms": "Ideal gases at 1 bar, of rigid rotors with unscaled harmonic vibrations, each in one conformer. The entropy of modes under about 100 cm⁻¹ is damped by Grimme's formula. All the methods share these terms.", "rates": "Transition-state theory from the free reactants over each saddle, with Eckart's tunnelling. That is in series with their meeting, as hard spheres 5 Å across, and with the products' parting, by detailed balance with such a meeting (or for a single product, with its falling apart at kT/h). They're forward rates, in the limit of high pressure, with any complex in a steady state. An error of 10 kJ/mol changes one eightfold at 300 °C. The shared entropies' error can be tenfold too, and isn't in the spread."}, "known_errors": ["Against measurements on small molecules, ωB97M-V missed three of our five marks. Its reaction enthalpies are off by 7 kJ/mol on average (8%) in 27 cases with no transition metal, which passed, and by 20 (24%) in 14 with one, which missed. Its 16 rates of abstraction are off threefold on average, which passed. Its 12 other rates are off twentyfold, and their changes between like cases by 106%, which missed. The worst are its only two of transition metals: Ti(NMe2)4 with NH3 is ten million times too slow, for no known reason, and Fe(CO)4 with H2, which changes spin, 20,000 times too fast. Its 20 activation energies are off by 7 kJ/mol (42%), which missed. In that order CCSD(T), which lacks that Ti case, is off by 6%, 16%, elevenfold, eightfold and 21%. Four more cases have no calculated rate. Nearly all the rates are of silanes and germanes, and none is of Mo, W, Ru, Rh or Ir, nor of an exchange between centres, a silylation, an addition to an oxo or a transfer of O.", "In 47 random cases with a rate, most of them small, a separate search from other random starts gave one over ten times higher in 1 (2%), by 300,000 times, and over ten times lower in 2.", "DFT refines only the potential's lowest saddle for a stage, unless that fails. "], "molecules": {"Mo((CH3)3CN)2Cl2": {"spin": "singlet", "reacting_bonds": ["Mo–Cl 2.29 Å, order 0.93"], "charges_e": ["Mo +0.70"], "dipole_D": 4.98, "symmetry_number": 2}, "CH3OH": {"spin": "singlet", "reacting_bonds": ["H–O 0.96 Å, order 0.98"], "dipole_D": 1.78, "symmetry_number": 1}, "Mo((CH3)3CN)2(CH3O)Cl": {"spin": "singlet", "reacting_bonds": ["Mo–O 1.88 Å, order 0.88"], "charges_e": ["Mo +0.76"], "dipole_D": 4.21, "symmetry_number": 1}, "HCl": {"spin": "singlet", "reacting_bonds": ["H–Cl 1.28 Å, order 0.99"], "dipole_D": 1.26, "symmetry_number": 1}}, "reaction_enthalpy_at_298_K_kJ_mol": {"ωB97M-V": 31.7, "PW6B95-D3(BJ)": 35.8, "PBE0-D3(BJ)": 36.6, "r²SCAN-D4": 29.7, "range": "6.9 kJ/mol, 21% of their mean size", "signs": "agree"}, "of_which_zero_point_kJ_mol": -10.8, "reaction_entropy_at_298_K_J_mol_K": -13.5, "ωB97M-V_reaction_free_energy_at_1_bar_kJ_mol": {"100 °C": 37.1, "200 °C": 39.0, "300 °C": 40.9, "400 °C": 42.7}, "paths": [{"whole_spin": "singlet", "tries": 200, "path": "The lowest found. A lower one may exist.", "stages": [{"saddle_between": "the reactants' complex and the products' complex, by descents in DFT", "imaginary_mode_cm-1": "384i", "enthalpy_over_the_free_reactants_at_298_K_kJ_mol": {"ωB97M-V": 29.8, "PW6B95-D3(BJ)": 33.6, "PBE0-D3(BJ)": 26.1, "r²SCAN-D4": 18.7, "range": "14.9 kJ/mol, 55% of their mean size", "signs": "agree"}, "of_which_zero_point_kJ_mol": -9.0, "entropy_at_298_K_J_mol_K": -166.6, "parting": ["Mo–Cl 2.96 Å, order 0.36", "H–O 1.32 Å, order 0.27"], "forming": ["Mo–O 2.00 Å, order 0.65", "H–Cl 1.45 Å, order 0.66"], "charge_on_the_first_reactants_atoms_e": 0.0, "structure_Å": "Mo 0.00 0.00 0.00; C -1.85 3.64 -0.23; H -2.02 4.66 0.15; H -2.81 3.11 -0.26; H -1.46 3.71 -1.25; C -0.86 2.89 0.67; C -1.43 2.74 2.09; H -2.38 2.18 2.06; H -0.73 2.19 2.73; H -1.62 3.73 2.54; C 0.49 3.61 0.70; H 0.91 3.68 -0.32; H 0.38 4.62 1.10; H 1.21 3.06 1.32; N -0.69 1.56 0.14; C 1.91 0.75 3.22; H 2.69 0.78 3.99; H 1.06 0.17 3.61; H 1.58 1.77 3.02; C 2.45 0.09 1.94; C 3.56 0.94 1.30; H 3.19 1.94 1.05; H 3.93 0.46 0.38; H 4.41 1.04 2.00; C 2.96 -1.33 2.24; H 3.80 -1.29 2.96; H 3.30 -1.82 1.32; H 2.15 -1.94 2.67; N 1.38 -0.05 0.98; Cl 0.87 -2.51 -1.30; Cl -1.58 -1.31 1.05; C 1.27 1.15 -2.54; H 2.26 1.32 -2.08; H 1.41 0.90 -3.61; H 0.67 2.07 -2.46; O 0.60 0.08 -1.90; H 0.93 -1.20 -1.92"}], "lowest_complexes_found": [{"what": "the reactants' complex", "enthalpy_over_the_free_reactants_at_298_K_kJ_mol": {"ωB97M-V": -52.9, "PW6B95-D3(BJ)": -46.5, "PBE0-D3(BJ)": -44.6, "r²SCAN-D4": -46.3, "range": "8.3 kJ/mol, 17% of their mean size", "signs": "agree"}, "entropy_at_298_K_J_mol_K": -167.9, "parting": ["Mo–Cl 2.37 Å, order 0.85", "H–O 0.97 Å, order 0.92"], "forming": ["Mo–O 2.31 Å, order 0.33", "H–Cl 2.39 Å, order 0.04"], "charge_on_the_first_reactants_atoms_e": -0.14}]}], "rates": {"°C": [100, 200, 300, 400], "log10_rate_constant_cm3_per_molecule_and_s": {"ωB97M-V": [-19.3, -18.3, -17.7, -17.2], "PW6B95-D3(BJ)": [-19.9, -18.8, -18.0, -17.5], "PBE0-D3(BJ)": [-18.8, -17.9, -17.3, -16.9], "r²SCAN-D4": [-17.8, -17.1, -16.7, -16.3], "range": [2.1, 1.7, 1.3, 1.2]}, "ωB97M-V_log10_chance_per_collision": [-9.9, -9.0, -8.4, -7.9], "ωB97M-V_limited_at_300_°C_by": "a saddle", "ωB97M-V_tunnelling_factor_at_the_highest_saddle": [1.1, 1.1, 1.0, 1.0]}, "run_times": ["search over shapes, conformers and spins, with the learned potential OrbMol-v2, 2 runs (31 to 35 atoms): 95 to 183 s each on 16 vCPUs (AMD EPYC, Intel Xeon).", "ωB97X-D3(BJ) relaxations and vibrations, and single points in four functionals, in PySCF, 2 runs (31 to 35 atoms): 3,933 to 5,787 s each on 16 vCPUs (AMD EPYC).", "search over shapes, conformers and spins, with the learned potential OrbMol-v2, 2 runs (2 to 6 atoms): 10 to 12 s each on 4 vCPUs (AMD EPYC).", "ωB97X-D3(BJ) relaxations and vibrations, and single points in four functionals, in PySCF, 2 runs (2 to 6 atoms): 8 to 31 s each on 4 vCPUs (AMD EPYC).", "search for a reaction's path, with the learned potential OrbMol-v2, 2 runs (37 atoms): 2,187 to 2,488 s each on 16 vCPUs (AMD EPYC).", "ωB97X-D3(BJ) saddle search and vibrations, and single points in four functionals, in PySCF (37 atoms): 19,782 s on 32 vCPUs (AMD EPYC).", "ωB97X-D3(BJ) relaxation of a complex, its vibrations, and single points in four functionals, in PySCF (37 atoms): 5,663 s on 32 vCPUs (AMD EPYC)."]}